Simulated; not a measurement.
{"series": "Wet etching by HF₂⁻, with 3 further water molecules: Si–NH₂, with NH₂ or OH on the centre", "what_changes": "the number of OH groups on the centre", "about": "These values are gathered from the members' own records, and the series may have further members that aren't given here. A pair of members is compared in the methods that have both. The methods disagree on it if two put it in opposite orders, each by more than any stated margin, and it's otherwise too close to tell if one is within that margin. Signs are counted likewise. A percentage is null where the mean size is within the margin. Agreement between methods doesn't show that they're right.", "quantities": [{"quantity": "the free-energy barrier at 25 °C, in kJ/mol, as the largest rise from the separate reactants, their complex or an intermediate", "methods_and_checks": ["Each cluster is a free molecule, whose name gives the bond that breaks after a dash, or as atoms 1 and 2 of its SMILES, and one step's rate isn't a film's etch rate. The functionals' values are def2-TZVPD single points by PySCF 2.15.1, in SMD water unless another continuum is named, on B3LYP-D4's structures, which a learned potential proposed, and with B3LYP-D4's vibrations. Any CCSD(T) is Psi4 1.11's DLPNO, with MP2's correction to the basis limit and ωB97M-V's solvation. The separate reactants are the cluster alone, and the etchant with its waters, each at 1 mol/L but for water, which is pure. Every method's barrier is along the path whose top is the lowest found by ωB97M-V, though it may start from a minimum beside that path, and every method's highest free energy is on that same path, which needn't be the lowest by the other methods. These calculations missed their check against measurements. ωB97M-V's barriers are 13 kJ/mol (17%) off on average for molecules in water, and order 49 of 53 clearly different pairs rightly, but its differences are about as far off as the measured ones are large. Against films' etch rates it's 27 kJ/mol (30%) off for Si, Ge and their compounds, and 44 (54%) too low for metals' oxides. It orders only 24 of 35 clear pairs of films rightly, and wrongly makes nitride faster than silica in dilute HF, and Ge slower than Si in H₂O₂."], "members": [{"member": "Si(NH₂)₃–NH₂", "note": "Associative.", "ωB97M-V": 41.7, "PBE0-D3(BJ)": 41.7, "r²SCAN-D4": 31.6, "LC-ωPBE-D3(BJ)": 42.9, "CCSD(T)": 50.6, "ωB97M-V in C-PCM": 55.3}, {"member": "Si(NH₂)₂(OH)–NH₂", "note": "Associative.", "ωB97M-V": 43.6, "PBE0-D3(BJ)": 44.8, "r²SCAN-D4": 33.4, "LC-ωPBE-D3(BJ)": 45.5, "CCSD(T)": 52.9, "ωB97M-V in C-PCM": 52.7}, {"member": "Si(NH₂)(OH)₂–NH₂", "note": "Associative.", "ωB97M-V": 47.9, "PBE0-D3(BJ)": 46.8, "r²SCAN-D4": 40.2, "LC-ωPBE-D3(BJ)": 51.1, "CCSD(T)": 57.1, "ωB97M-V in C-PCM": 56.7}, {"member": "Si(OH)₃–NH₂", "note": "Associative.", "ωB97M-V": 40.4, "PBE0-D3(BJ)": 37.9, "r²SCAN-D4": 23.2, "LC-ωPBE-D3(BJ)": 44.6, "CCSD(T)": 51.6, "ωB97M-V in C-PCM": 42.2}], "agreement": {"margin": 4.0, "all methods": {"on_each_member's_sign": {"agree": 4, "disagree": 0}, "on_each_pair's_order": {"agree": 1, "disagree": 0, "too_close_to_tell": 5}}, "PBE0-D3(BJ) against ωB97M-V": {"on_each_member's_sign": {"agree": 4, "disagree": 0}, "on_each_pair's_order": {"agree": 2, "disagree": 0, "too_close_to_tell": 4}, "mean_difference": -0.6, "mean_absolute_difference_as_percent_of_the_mean_size": 2.8, "mean_absolute_difference_in_changes_between_members_as_percent_of_their_mean_size": 50.0}, "r²SCAN-D4 against ωB97M-V": {"on_each_member's_sign": {"agree": 4, "disagree": 0}, "on_each_pair's_order": {"agree": 3, "disagree": 0, "too_close_to_tell": 3}, "mean_difference": -11.3, "mean_absolute_difference_as_percent_of_the_mean_size": 26.0, "mean_absolute_difference_in_changes_between_members_as_percent_of_their_mean_size": 117.2}, "LC-ωPBE-D3(BJ) against ωB97M-V": {"on_each_member's_sign": {"agree": 4, "disagree": 0}, "on_each_pair's_order": {"agree": 3, "disagree": 0, "too_close_to_tell": 3}, "mean_difference": 2.62, "mean_absolute_difference_as_percent_of_the_mean_size": 6.0, "mean_absolute_difference_in_changes_between_members_as_percent_of_their_mean_size": 42.2}, "CCSD(T) against ωB97M-V": {"on_each_member's_sign": {"agree": 4, "disagree": 0}, "on_each_pair's_order": {"agree": 3, "disagree": 0, "too_close_to_tell": 3}, "mean_difference": 9.65, "mean_absolute_difference_as_percent_of_the_mean_size": 22.2, "mean_absolute_difference_in_changes_between_members_as_percent_of_their_mean_size": 28.7}, "ωB97M-V in C-PCM against ωB97M-V": {"on_each_member's_sign": {"agree": 4, "disagree": 0}, "on_each_pair's_order": {"agree": 1, "disagree": 0, "too_close_to_tell": 5}, "mean_difference": 8.33, "mean_absolute_difference_as_percent_of_the_mean_size": 19.2, "mean_absolute_difference_in_changes_between_members_as_percent_of_their_mean_size": 146.3}}}, {"quantity": "the path's highest free energy above the separate reactants at 25 °C, in kJ/mol", "methods_and_checks": ["Each cluster is a free molecule, whose name gives the bond that breaks after a dash, or as atoms 1 and 2 of its SMILES, and one step's rate isn't a film's etch rate. The functionals' values are def2-TZVPD single points by PySCF 2.15.1, in SMD water unless another continuum is named, on B3LYP-D4's structures, which a learned potential proposed, and with B3LYP-D4's vibrations. Any CCSD(T) is Psi4 1.11's DLPNO, with MP2's correction to the basis limit and ωB97M-V's solvation. The separate reactants are the cluster alone, and the etchant with its waters, each at 1 mol/L but for water, which is pure. Every method's barrier is along the path whose top is the lowest found by ωB97M-V, though it may start from a minimum beside that path, and every method's highest free energy is on that same path, which needn't be the lowest by the other methods. These calculations missed their check against measurements. ωB97M-V's barriers are 13 kJ/mol (17%) off on average for molecules in water, and order 49 of 53 clearly different pairs rightly, but its differences are about as far off as the measured ones are large. Against films' etch rates it's 27 kJ/mol (30%) off for Si, Ge and their compounds, and 44 (54%) too low for metals' oxides. It orders only 24 of 35 clear pairs of films rightly, and wrongly makes nitride faster than silica in dilute HF, and Ge slower than Si in H₂O₂."], "members": [{"member": "Si(NH₂)₃–NH₂", "ωB97M-V": 41.7, "PBE0-D3(BJ)": 41.7, "r²SCAN-D4": 31.6, "LC-ωPBE-D3(BJ)": 42.9, "CCSD(T)": 50.6, "ωB97M-V in C-PCM": 55.3}, {"member": "Si(NH₂)₂(OH)–NH₂", "ωB97M-V": 43.6, "PBE0-D3(BJ)": 44.8, "r²SCAN-D4": 33.4, "LC-ωPBE-D3(BJ)": 45.5, "CCSD(T)": 52.9, "ωB97M-V in C-PCM": 52.7}, {"member": "Si(NH₂)(OH)₂–NH₂", "ωB97M-V": 47.9, "PBE0-D3(BJ)": 46.8, "r²SCAN-D4": 35.6, "LC-ωPBE-D3(BJ)": 51.1, "CCSD(T)": 57.1, "ωB97M-V in C-PCM": 56.7}, {"member": "Si(OH)₃–NH₂", "ωB97M-V": 40.4, "PBE0-D3(BJ)": 37.9, "r²SCAN-D4": 23.2, "LC-ωPBE-D3(BJ)": 44.6, "CCSD(T)": 51.6, "ωB97M-V in C-PCM": 42.2}], "agreement": {"margin": 4.0, "all methods": {"on_each_member's_sign": {"agree": 4, "disagree": 0}, "on_each_pair's_order": {"agree": 1, "disagree": 0, "too_close_to_tell": 5}}, "PBE0-D3(BJ) against ωB97M-V": {"on_each_member's_sign": {"agree": 4, "disagree": 0}, "on_each_pair's_order": {"agree": 2, "disagree": 0, "too_close_to_tell": 4}, "mean_difference": -0.6, "mean_absolute_difference_as_percent_of_the_mean_size": 2.8, "mean_absolute_difference_in_changes_between_members_as_percent_of_their_mean_size": 50.0}, "r²SCAN-D4 against ωB97M-V": {"on_each_member's_sign": {"agree": 4, "disagree": 0}, "on_each_pair's_order": {"agree": 1, "disagree": 0, "too_close_to_tell": 5}, "mean_difference": -12.4, "mean_absolute_difference_as_percent_of_the_mean_size": 28.7, "mean_absolute_difference_in_changes_between_members_as_percent_of_their_mean_size": 95.9}, "LC-ωPBE-D3(BJ) against ωB97M-V": {"on_each_member's_sign": {"agree": 4, "disagree": 0}, "on_each_pair's_order": {"agree": 3, "disagree": 0, "too_close_to_tell": 3}, "mean_difference": 2.62, "mean_absolute_difference_as_percent_of_the_mean_size": 6.0, "mean_absolute_difference_in_changes_between_members_as_percent_of_their_mean_size": 42.2}, "CCSD(T) against ωB97M-V": {"on_each_member's_sign": {"agree": 4, "disagree": 0}, "on_each_pair's_order": {"agree": 3, "disagree": 0, "too_close_to_tell": 3}, "mean_difference": 9.65, "mean_absolute_difference_as_percent_of_the_mean_size": 22.2, "mean_absolute_difference_in_changes_between_members_as_percent_of_their_mean_size": 28.7}, "ωB97M-V in C-PCM against ωB97M-V": {"on_each_member's_sign": {"agree": 4, "disagree": 0}, "on_each_pair's_order": {"agree": 1, "disagree": 0, "too_close_to_tell": 5}, "mean_difference": 8.33, "mean_absolute_difference_as_percent_of_the_mean_size": 19.2, "mean_absolute_difference_in_changes_between_members_as_percent_of_their_mean_size": 146.3}}}]}